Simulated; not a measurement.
{"property": "local vibrational modes of a defect", "host": "3C-SiC", "formula": "SiC", "defect": "an interstitial H", "symbol": "H_i", "charge": "+1", "space_group_of_the_host": "F-43m", "series": ["Local modes of an interstitial atom in 3C-SiC", "Local modes of H_i in 3C-SiC, by charge", "Local modes of H_i(+1) across hosts"], "method": "Every value is calculated by DFT, and not measured, in the plane-wave PAW program VASP 6.6.1, and is in the meta-GGA r²SCAN unless it's under another method's name. The cell has 90 sites, on the lattice of r²SCAN in our DFT code, with one mean-value k-point, a cutoff of 500 eV and the PAW files C_GW_new, H_GW and Si. Its charge has a uniform background, and its forces no correction for that. Each run began with a rough one in PBEsol, from neutral atoms, whose mismatch in charge can set off a BRMIX warning there. The form and spin that it starts from were the lowest at this charge in HSE06, in a search of many sites, shapes and spins in our DFT code, on an earlier build, in which this charge is stable for some Fermi levels. That leaves out states whose carrier spreads into the host's bands. Such a search misses a lower form in about 4% of cases. r²SCAN relaxed that start, and moved the light atom (H#1) by ±0.02 Å along three axes. The other force constants began as the perfect supercell's in r²SCAN, with guessed springs for new bonds. Those that a local mode needs were then calculated, by further moves along it, until at least 95% of it lay along calculated moves. That analysis is by our own code. To compare methods, the screened hybrid HSE06 and the GGAs PBEsol and RPBE were each set to relax the defect in that cell, and to move it there along the highest of those modes, up to three (only the highest of a degenerate set), allowing for a small change in their shape. All keep that one lattice. Each method's own would change its values. A stretch's anharmonic levels solve Schrödinger's equation on r²SCAN's curve along that mode alone. That leaves out its coupling to bends, rotation and the neighbours' own motion, which matters most for H between two atoms or in a strong hydrogen bond. There is no dispersion term, spin–orbit coupling, temperature or zero-point expansion of the lattice.", "lab_check": "For modes of H, r²SCAN passed a check against 43 measured lines, mostly stretches, in Si, Ge, III–V and II–VI compounds and oxides. Taking the anharmonic fundamental where one is given, it was 3.3% off on average and 12% at worst, and its changes between defects in one host were 15% off, with the right sign in all 61 that were over 3%. Ten of those stretches have only a harmonic value, which was 5% too high on average. With the same anharmonic shifts, HSE06 was about 4% off (mostly too high), PBEsol 6% (mostly too low) and RPBE 3%. Over both H and heavier atoms, 45 isotope shifts were 4.6% off. Most of the measured lines were read in abstracts, reviews and tables, and no mode in a gap of the host's bands was among them.", "known_error": "In 95 defects in oxides, nitrides and other crystals with wide gaps, a cell of about twice this size changed local modes by 0.5% on average and 2.6% at most, but for one that relaxed otherwise. A 2×2×2 k-mesh changed those of about 120 defects by 0.2% on average and 3% at most. Harder PAW files at 950 eV changed 115 defects' modes by 0.5% on average and 7% at most. Moving every atom changed three defects' by at most 0.2%. A mode near a band's edge can count as local in one cell and not in another, and one can be missed if it's weakly localised, above all in a gap, or if it lies mostly on a displaced neighbour. Under 1,000 cm⁻¹ HSE06's values, which come from its forces, are now and then rough. ", "definitions": "A local mode here lies outside the perfect crystal's phonon bands (over 1% above their top, or in a gap and 2.5% clear of them), and has at least 30% of its kinetic energy on the light atoms and their neighbours. The defect's other atoms may have modes of their own, which are given apart, and only where they were calculated and lie over 2% above the bands. The point group is that of the atoms within about 3 Å of the defect, to 0.05 Å. Modes that it makes degenerate are given as one, at their mean, since the cell's shape and its k-points can split them, and can lower the point group too. Wavenumbers are harmonic unless they're called anharmonic, and are for each element's commonest isotope. Whether a mode shows in infrared absorption or Raman scattering isn't calculated. A light atom's force constants and own wavenumbers are with every other atom held, along its three principal axes, and aren't lines of a spectrum. Its quartiles are those of the wavenumbers among which its kinetic energy along that axis is shared once all atoms move. Inside the host's bands these are rough, since they rest mostly on the perfect crystal's force constants, and are no sharp lines. A small v is a vacancy.", "notes": ["PBEsol has no values, as by our test it relaxed to another structure, or put the unpaired electrons elsewhere."], "structure_in_r²SCAN": {"shape": "One H lies between the sites, with 1 C at 1.11 Å.", "point_group": "Cs", "atoms_Å": {"H#1": "0.000 0.000 0.000", "C#2": "0.397 -0.729 0.744", "Si#3": "1.682 0.415 -0.399"}, "largest_force_left_eV/Å": 0.008}, "electrons_in_r²SCAN": {"net_spin_μB": 0, "least_gap_within_one_spin_at_the_k_point_eV": 2.8, "energies_of_other_net_spins_above_it_unrelaxed_eV": {"2 μB": 2.78}}, "top_of_the_host's_phonon_bands_in_r²SCAN": "965 cm⁻¹, from the force constants of a perfect cell of 216 sites. Those lack the long-range field of the longest longitudinal optical waves, which may lie higher, or in a gap. Without that field a gap among the optical bands can also close, and a mode in it then isn't listed.", "local_modes": [{"r²SCAN_wavenumber_cm⁻¹": 2747, "degeneracy": 1, "lies": "185% above the host's phonon bands", "motion": "It mainly stretches C#2–H#1.", "shares_of_its_kinetic_energy": {"H#1": 0.92, "C#2": 0.08}, "moves_for_a_longest_of_1": {"H#1": "-0.40 0.64 -0.65", "C#2": "0.03 -0.06 0.06"}, "changes_of_bonds_with_those_moves": {"H#1–C#2": 1.08}, "direction_of_H#1's_move": "12° from a ⟨111⟩ direction", "isotopes_in_r²SCAN": [{"change": "D in place of H at H#1", "wavenumber_cm⁻¹": 2022, "shift_cm⁻¹": -724.7, "ratio_of_H's_to_D's": 1.358}, {"change": "¹³C in place of ¹²C at C#2", "wavenumber_cm⁻¹": 2738, "shift_cm⁻¹": -8.3}], "anharmonic_in_r²SCAN": {"fundamental_cm⁻¹": 2545, "change_from_the_harmonic_%": -7.3, "first_overtone_cm⁻¹": 4874, "fundamental_with_D_cm⁻¹": 1914, "ratio_of_H's_to_D's": 1.33, "change_in_C#2–H#1_in_Å_and_energy_in_eV": ["-0.292 2.178", "-0.146 0.383", "0.000 0.000", "0.146 0.200", "0.292 0.580", "0.438 0.950", "0.584 1.229"], "notes": ["Of the terms that are left out, the neighbours' giving way to its mean pull would by itself lower it by roughly 2%."]}, "by_method_cm⁻¹": {"r²SCAN": 2747, "HSE06": 2763, "RPBE": 2678}, "methods'_range_as_%_of_their_mean": 3.1}, {"r²SCAN_wavenumber_cm⁻¹": 1043, "degeneracy": 1, "lies": "8% above the host's phonon bands", "motion": "H#1 moves across its bond to C#2: a bend, or wag.", "shares_of_its_kinetic_energy": {"H#1": 0.76, "Si#3": 0.1, "C#2": 0.04}, "moves_for_a_longest_of_1": {"H#1": "-0.90 -0.31 0.30", "C#2": "-0.05 -0.04 0.03", "Si#3": "0.07 0.01 -0.01"}, "changes_of_bonds_with_those_moves": {"H#1–Si#3": 1.06}, "direction_of_H#1's_move": "25° from a ⟨100⟩ direction", "isotopes_in_r²SCAN": [{"change": "D in place of H at H#1", "no_value": "It then mixes with other modes, or no longer counts as local."}, {"change": "³⁰Si in place of ²⁸Si at Si#3", "wavenumber_cm⁻¹": 1040, "shift_cm⁻¹": -3.3}], "by_method_cm⁻¹": {"r²SCAN": 1043, "HSE06": 1007, "RPBE": 923}, "methods'_range_as_%_of_their_mean": 12.1}], "light_atoms_in_r²SCAN": [{"atom": "H#1", "neighbours_Å": {"C#2": 1.114, "Si#3": 1.778}, "angle_between_them_°": 88, "principal_axes": [{"axis": "-0.40 0.64 -0.66", "force_constant_eV/Å²": 25.8, "own_wavenumber_cm⁻¹": 2641, "quartiles_cm⁻¹": [2750, 2750, 2750]}, {"axis": "0.92 0.28 -0.28", "force_constant_eV/Å²": 3.33, "own_wavenumber_cm⁻¹": 947, "quartiles_cm⁻¹": [1040, 1040, 1040]}, {"axis": "-0.01 0.71 0.70", "force_constant_eV/Å²": 0.88, "own_wavenumber_cm⁻¹": 487, "quartiles_cm⁻¹": [150, 410, 620]}], "harmonic_zero_point_energy_saved_by_D_meV": 70}], "bonds_by_method_Å": {"H#1–C#2": {"r²SCAN": 1.114, "HSE06": 1.116, "RPBE": 1.124}}, "host_crystal": {"primitive_cell_Å": ["2.1783 -2.1783 0.0000", "-2.1783 0.0000 -2.1783", "2.1783 2.1783 0.0000"], "supercell_matrices": {"90 sites": [[1, 2, 4], [-1, 3, 1], [-4, -3, -2]]}}, "run_times": ["r²SCAN relaxation, force constants and local modes, in VASP, in the small cell (91 atoms): 1,191 s on 16 vCPUs (AMD EPYC).", "HSE06 relaxation and displacements, in VASP, in the small cell (91 atoms): 869 s on 16 vCPUs (Intel Xeon).", "PBEsol relaxation and displacements, in VASP, in the small cell (91 atoms): 302 s on 16 vCPUs (AMD EPYC).", "RPBE relaxation and displacements, in VASP, in the small cell (91 atoms): 606 s on 16 vCPUs (Intel Xeon).", "r²SCAN single point at another spin, in VASP, in the small cell (91 atoms): 105 s on 16 vCPUs (AMD EPYC)."]}